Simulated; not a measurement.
{"formula": "Y3Pd8Ag", "space_group": "R3m", "property": "plasma frequency and Fermi velocity", "method": {"name": "r²SCAN", "program": "The DFT code and BoltzTraP2 26.3.1", "known_error": "In our tests on 28 metals, its plasma frequencies missed the measured ones by 13% in the median and were mostly too high, most of all in the magnets Fe and FeSn, at 1.7 and 2.6 times the measured."}, "notes": ["BoltzTraP2 interpolated the bands from 290 irreducible k-points. The sums over the Fermi surface are at 300 K, without spin–orbit coupling. The plasma frequency is Drude's, unscreened. All electrons are taken to have one mean free path λ, which isn't calculated. Correlations that make electrons heavier are left out."], "structure": {"cell": {"a": 5.352, "c": 26.372}, "sites": [["Y", "3a", 0, 0, 0], ["Y", "3a", 0, 0, 0.1311], ["Y", "3a", 0, 0, 0.5208], ["Pd", "3a", 0, 0, 0.321], ["Pd", "3a", 0, 0, 0.8209], ["Pd", "9b", 0.1664, 0.8336, 0.405], ["Pd", "9b", 0.1682, 0.8318, 0.9037], ["Ag", "3a", 0, 0, 0.6393]], "relaxed_in": "r²SCAN", "starting_structure": "a guess, made by putting other elements into a known structure and scaling its cell"}, "values": {"plasma_frequency_eV": 3.29, "rms_fermi_velocity_1e5_m_per_s": 3.85, "resistivity_times_mean_free_path_1e-16_ohm_m2": 18.4, "lowest_plasma_frequency_eV": 3.04, "highest_plasma_frequency_eV": 3.41, "resistivity_times_mean_free_path_along_best_axis_1e-16_ohm_m2": 17.5, "resistivity_times_mean_free_path_along_worst_axis_1e-16_ohm_m2": 20.6}, "ground_state": {"method": "r²SCAN", "program": "dft", "energy_above_hull_meV_per_atom": 126, "magnetic_order": "none"}, "notes_on_the_results": {"notes": ["The plasma frequency is 3.41 eV in the ab plane and 3.04 along c, with a root mean square of 3.29. On their own k-mesh, these sums have 0.51 states per eV and atom at the Fermi level.", "The resistivity times λ is 17.5 × 10⁻¹⁶ Ω m² in the ab plane and 20.6 along c, with a harmonic mean of 18.4."]}, "run_times": {"this_property": ["r²SCAN single point with band energies (12 atoms, 242 k-points, bands at 48 k-points): 25 s on 4 vCPUs (AMD EPYC).", "r²SCAN single point with band energies, 4 runs (12 atoms, 242 k-points): from 12 s (bands at 98 k-points) to 59 s (bands at 290 k-points) on 16 vCPUs, summing to 2.5 min.", "BoltzTraP2, band interpolation and Boltzmann transport, 3 runs (12 atoms, 9 bands): from 3 s (98 irreducible k-points) to 7 s (290 irreducible k-points) on 4 vCPUs (AMD EPYC), summing to 14 s.", "Together these used 42 vCPU-minutes."]}}